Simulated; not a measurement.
{"reaction": "Al(C2H5)3 + Al(CH3)3 → Al(C2H5)2(CH3) + Al(C2H5)(CH3)2", "what": "Exchange of ligands in the gas: C2H5 on Al changes places with CH3 on the Al of Al(CH3)3.", "about": "One reaction of two uncharged molecules in the gas. The first is a precursor for atomic layer or chemical vapour deposition, a fragment of one or the product of its earlier exchanges, and the other a co-reactant, etchant, by-product or radical that it may meet. Such reactions run where doses overlap, and are only analogues of those on a surface. The reaction was listed by rule, so the same pair may react faster in another way, and its molecules may never have been made. Each is taken as a monomer, though some, such as BH3 and many of Al's, dimerise. Formulas show which atoms are joined, and no multiple bonds.", "method": {"program": "PySCF 2.15.1, in Gaussian basis sets with density fitting. Elements beyond Kr have scalar-relativistic core potentials, and lighter ones no relativity.", "search": "The learned potential OrbMol-v2 searched each molecule's shapes, conformers and spins. It sought the path from random guesses with the bonds half made, and by drawing the free molecules together, and followed each saddle down on both sides. Isomers of one complex are taken to interconvert freely.", "structures": "The lowest few forms of each molecule and the lowest path's saddles were relaxed in ωB97X-D3(BJ), in def2-TZVP with def2-SVP on C and H. So were that path's intermediates, and the reactants' complex and the deepest one where the potential binds them by over 34 kJ/mol, in one whole spin. That functional also gave the harmonic vibrations (by finite differences), the dipoles, the Mayer bond orders and the Hirshfeld charges, whose free atoms are spherical, spin-restricted Hartree–Fock ones.", "energies": "Single points on those structures in def2-TZVPD, with no counterpoise correction. ωB97M-V is the main method, and each molecule has the spin that is lowest in it. Open shells are unrestricted, and so is a singlet saddle, pair's complex or molecule with a partly filled d shell, where ωB97X-D3(BJ) finds that lower. Those states were tested for stability only in that functional, from which the others start. The d⁰ molecules of Cr, Ru and Os were tested too, unless a doubt says otherwise, but are taken as open shells only where all four functionals prefer that by 8 kJ/mol or more, since exact exchange favours it. Other singlet molecules are restricted and untested. r²SCAN has no exact exchange, and usually puts barriers too low. Spin–orbit coupling is left out, but for the levels of free O, OH and halogen atoms, which are from separate first-order PBE0 runs in our DFT code.", "CCSD(T)": "On restricted Hartree–Fock orbitals with a frozen core, in def2-TZVPP, plus MP2's change on going to def2-QZVPP. It isn't extrapolated to a complete basis. Transition metals' outer s and p shells, and the d shells of Ga to Br and In to I, are correlated in these valence bases with no counterpoise correction, which overbinds their saddles and complexes (by up to 26 kJ/mol, or 39%, in a few tests in MP2).", "thermal_terms": "Ideal gases at 1 bar, of rigid rotors with unscaled harmonic vibrations, each in one conformer. The entropy of modes under about 100 cm⁻¹ is damped by Grimme's formula. All the methods share these terms.", "rates": "Transition-state theory from the free reactants over each saddle, with Eckart's tunnelling. That is in series with their meeting, as hard spheres 5 Å across, and with the products' parting, by detailed balance with such a meeting (or for a single product, with its falling apart at kT/h). They're forward rates, in the limit of high pressure, with any complex in a steady state. An error of 10 kJ/mol changes one eightfold at 300 °C. The shared entropies' error can be tenfold too, and isn't in the spread."}, "known_errors": ["Against measurements on small molecules, ωB97M-V missed three of our five marks. Its reaction enthalpies are off by 7 kJ/mol on average (8%) in 27 cases with no transition metal, which passed, and by 20 (24%) in 14 with one, which missed. Its 16 rates of abstraction are off threefold on average, which passed. Its 12 other rates are off twentyfold, and their changes between like cases by 106%, which missed. The worst are its only two of transition metals: Ti(NMe2)4 with NH3 is ten million times too slow, for no known reason, and Fe(CO)4 with H2, which changes spin, 20,000 times too fast. Its 20 activation energies are off by 7 kJ/mol (42%), which missed. In that order CCSD(T), which lacks that Ti case, is off by 6%, 16%, elevenfold, eightfold and 21%. Four more cases have no calculated rate. Nearly all the rates are of silanes and germanes, and none is of Mo, W, Ru, Rh or Ir, nor of an exchange between centres, a silylation, an addition to an oxo or a transfer of O.", "In 47 random cases with a rate, most of them small, a separate search from other random starts gave one over ten times higher in 1 (2%), by 300,000 times, and over ten times lower in 2.", "DFT refines only the potential's lowest saddle for a stage, unless that fails. "], "molecules": {"Al(C2H5)3": {"spin": "singlet", "reacting_bonds": ["Al–C 1.96 Å, order 1.03"], "charges_e": ["Al +0.57"], "dipole_D": 0.0, "symmetry_number": 3}, "Al(CH3)3": {"spin": "singlet", "reacting_bonds": ["Al–C 1.96 Å, order 1.05"], "dipole_D": 0.01, "symmetry_number": 6}, "Al(C2H5)2(CH3)": {"spin": "singlet", "reacting_bonds": ["Al–C 1.96 Å, order 1.08"], "charges_e": ["Al +0.58"], "dipole_D": 0.1, "symmetry_number": 1}, "Al(C2H5)(CH3)2": {"spin": "singlet", "reacting_bonds": ["Al–C 1.96 Å, order 1.01"], "charges_e": ["Al +0.58"], "dipole_D": 0.1, "symmetry_number": 1}}, "reaction_enthalpy_at_298_K_kJ_mol": {"ωB97M-V": -0.4, "PW6B95-D3(BJ)": -0.3, "PBE0-D3(BJ)": -0.3, "r²SCAN-D4": -0.4, "CCSD(T)": -0.2, "range": "0.2 kJ/mol, of values near zero", "signs": "too near zero to tell"}, "of_which_zero_point_kJ_mol": 0.4, "reaction_entropy_at_298_K_J_mol_K": 22.0, "ωB97M-V_reaction_free_energy_at_1_bar_kJ_mol": {"100 °C": -8.7, "200 °C": -11.1, "300 °C": -13.5, "400 °C": -15.9}, "paths": [{"whole_spin": "singlet", "tries": 88, "path": "The lowest found. A lower one may exist.", "stages": [{"no_barrier": "On the potential the free reactants can fall together into an intermediate with both the old and the new bonds with no barrier. ωB97X-D3(BJ) single points at 24 places on that approach, from +7 to -123 kJ/mol over those molecules in their lowest spins, show none over 4 kJ/mol, though one between two of them wouldn't show, and that functional and basis tend to bind more than ωB97M-V does."}, {"no_barrier": "On the potential the free products can fall together into an intermediate with both the old and the new bonds with no barrier. ωB97X-D3(BJ) single points at 21 places on that approach, from +5 to -119 kJ/mol over those molecules in their lowest spins, show none over 4 kJ/mol, though one between two of them wouldn't show, and that functional and basis tend to bind more than ωB97M-V does."}], "lowest_complexes_found": [{"what": "the products' complex", "enthalpy_over_the_free_reactants_at_298_K_kJ_mol": {"ωB97M-V": -90.7, "PW6B95-D3(BJ)": -97.3, "PBE0-D3(BJ)": -99.7, "r²SCAN-D4": -99.6, "range": "9.0 kJ/mol, 9% of their mean size", "signs": "agree"}, "entropy_at_298_K_J_mol_K": -199.0, "parting": ["Al–C 3.67 Å, order 0.00", "Al–C 2.12 Å, order 0.60"], "forming": ["Al–C 2.12 Å, order 0.60", "Al–C 1.96 Å, order 1.09"], "other_bonds_between_the_two": ["Al–Al 2.55 Å, order 0.24", "Al–C 2.12 Å, order 0.62"], "charge_on_the_first_reactants_atoms_e": -0.14}, {"what": "an intermediate with both the old and the new bonds", "enthalpy_over_the_free_reactants_at_298_K_kJ_mol": {"ωB97M-V": -90.1, "PW6B95-D3(BJ)": -96.9, "PBE0-D3(BJ)": -98.5, "r²SCAN-D4": -98.9, "range": "8.8 kJ/mol, 9% of their mean size", "signs": "agree"}, "entropy_at_298_K_J_mol_K": -208.9, "parting": ["Al–C 2.14 Å, order 0.56", "Al–C 2.13 Å, order 0.55"], "forming": ["Al–C 2.12 Å, order 0.66", "Al–C 2.14 Å, order 0.53"], "other_bonds_between_the_two": ["Al–Al 2.54 Å, order 0.22"], "charge_on_the_first_reactants_atoms_e": 0.01}]}], "rates": {"no_saddle": "The methods enter only by the reaction's free energy, so their agreement says nothing of the rate's error.", "°C": [100, 200, 300, 400], "log10_rate_constant_cm3_per_molecule_and_s": {"hard spheres": [-9.5, -9.5, -9.4, -9.4]}, "ωB97M-V_log10_chance_per_collision": [0.0, 0.0, 0.0, 0.0], "ωB97M-V_limited_at_300_°C_by": "the reactants' meeting, so this is only a ceiling, and the need to line up can make the real rate far lower"}, "run_times": ["search over shapes, conformers and spins, with the learned potential OrbMol-v2, 4 runs (13 to 22 atoms): 26 to 98 s each on 4 vCPUs (AMD EPYC).", "ωB97X-D3(BJ) relaxations and vibrations, and single points in four functionals, in PySCF, 2 runs (19 to 22 atoms): 505 to 856 s each on 8 vCPUs (AMD EPYC).", "ωB97X-D3(BJ) relaxations and vibrations, and single points in four functionals, in PySCF, 2 runs (13 to 16 atoms): 320 to 486 s each on 4 vCPUs (AMD EPYC).", "search for a reaction's path, with the learned potential OrbMol-v2 (35 atoms): 1,653 s on 16 vCPUs (AMD EPYC).", "ωB97X-D3(BJ) single points along a path, in PySCF, 2 runs (35 atoms): 566 to 611 s each on 16 vCPUs (AMD EPYC, Intel Xeon).", "ωB97X-D3(BJ) relaxation of a complex, its vibrations, and single points in four functionals, in PySCF, 2 runs (35 atoms): 2,673 to 4,000 s each on 16 vCPUs (AMD EPYC).", "CCSD(T) in a triple-zeta basis, and MP2 in that and a quadruple-zeta one, in PySCF (22 atoms): 1,993 s on 32 vCPUs (AMD EPYC).", "CCSD(T) in a triple-zeta basis, and MP2 in that and a quadruple-zeta one, in PySCF (13 atoms): 398 s on 8 vCPUs (AMD EPYC).", "CCSD(T) in a triple-zeta basis, and MP2 in that and a quadruple-zeta one, in PySCF, 2 runs (16 to 19 atoms): 735 to 1,734 s each on 16 vCPUs (AMD EPYC)."]}